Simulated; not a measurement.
{"material": "perovskite CaTiO₃ with 2 Zr for Ti in 8 formula units, with its cations in a quasi-random order, stress-free", "wanted": "its energy against competing phases", "series": ["perovskite ATiO₃ with 2 Zr for Ti in 8 formula units, with its cations in a quasi-random order, stress-free: A changes", "perovskite CaTiO₃ with n times 1 Zr for Ti, with its cations in a quasi-random order, stress-free: the share changes", "perovskite CaTiO₃ with 2 M for Ti in 8 formula units, with its cations in a quasi-random order, stress-free: M changes"], "method": "Plane-wave PAW DFT in VASP 6.6.1 (a patched build, r10), at 0 K and without spin, in a neutral periodic cell, Ca₈Ti₆Zr₂O₂₄. It has a cutoff of 600 eV, mostly the GW potentials, a correction for Pulay stress, and 8 k-points, moved a quarter of a step off Γ. Its cations' order is the one in that cell whose pair correlations are nearest to a random alloy's. The learned potential PET-MAD searched for distortions from 34 shaken starts, and PBEsol relaxed its lowest 3 minima and went on from the lowest. As the cell repeats, its added Zr atoms form endless rows of sites under 4 Å apart. Each functional relaxed the atoms and the lattice itself, and went on downhill wherever a vibration at Γ was unstable, alone or with a strain, whose stiffness was taken from the learned potential. So only distortions with this cell's period were tried. PBEsol then relaxed the cell again from forms in which some or all of its oppositely polarised chains of octahedra were made parallel, and from the forms into which a field of 1 MV/cm, in any functional, had switched it while storing under a quarter of its work. None ended in another form of this phase that was clearly lower. Each other phase has its own search and relaxations, in a cell and on a k-mesh of its own. HSE06's energies are for the r²SCAN+rVV10 structures, as PBEsol's on a fine k-mesh plus the hybrid's change from it on a coarse one.", "definitions": "A formula unit is that of the undoped host, CaTiO₃, with its share of any added or missing atoms. Energies have no zero-point or thermal part, and no surfaces. A cell's framework is the bonds of the cations on Ti's sites, up to 1.3 times each one's mean length. The cell counts as its phase while it keeps most of the ideal framework's bonds, gains few others, and keeps roughly its shape, so it may be tilted, distorted, or rebuilt around a dopant. Coordinations are Hoppe's effective ones. Other compounds of these elements, which weren't tried, may lie lower.", "known_errors": ["These energies have no check against measurements for such oxides.", "In four cases, finer k-meshes moved these energies by up to 1.5 meV per formula unit (6% of that difference), and HSE06's by up to 4 meV (1% of that one).", "A doped cell is one arrangement, and not an average over them. So the arrangement, and the cell's shape, can decide the sign of a change, and of a trend with the share.", "The learned potential slightly favours polar forms. Of the first 135 cells that were searched again from another seed, two ended lower, by 1 and 4 meV per formula unit. "], "a_formula_unit_could_split_into": {"perovskite CaTiO₃": 0.75, "perovskite CaZrO₃": 0.25}, "its energy over the compounds into which it could split, in meV per formula unit": {"r²SCAN+rVV10": 68.5, "PBEsol": 61.1, "LDA": 68.3, "HSE06": 62.3, "methods_agree_on_the_sign": "yes"}, "each_phase_in_r²SCAN+rVV10": {"perovskite": {"space_group": "P2_1", "a_b_c_A": [3.864, 3.854, 3.87], "volume_per_formula_unit_A3": 57.61, "mean_bond_A_and_coordination": {"Ca": [2.453, 7.2], "Zr": [2.069, 6.0], "Ti": [1.955, 5.7]}, "framework's_bonds": {"ideal": 48, "lost": 0, "new": 0}, "largest_shift_from_an_ideal_site_A": 0.67, "HSE06_gap_eV": 4.14}, "perovskite CaTiO₃": {"space_group": "Pnma", "a_b_c_A": [3.813, 3.813, 3.802], "volume_per_formula_unit_A3": 55.25, "mean_bond_A_and_coordination": {"Ca": [2.462, 7.7], "Ti": [1.953, 6.0]}, "framework's_bonds": {"ideal": 24, "lost": 0, "new": 0}, "largest_shift_from_an_ideal_site_A": 0.44, "HSE06_gap_eV": 3.97}, "perovskite CaZrO₃": {"space_group": "Pnma", "a_b_c_A": [4.003, 4.003, 3.995], "volume_per_formula_unit_A3": 63.97, "mean_bond_A_and_coordination": {"Ca": [2.438, 6.3], "Zr": [2.098, 6.0]}, "framework's_bonds": {"ideal": 24, "lost": 0, "new": 0}, "largest_shift_from_an_ideal_site_A": 0.65, "HSE06_gap_eV": 5.68}}, "run_times": ["a search with the learned potential PET-MAD, 3 runs (20 to 40 atoms): 64 to 253 s each on 16 vCPUs (AMD EPYC).", "PBEsol relaxation in VASP, 15 runs (40 atoms): 216 to 1,345 s each on 32 vCPUs (AMD EPYC, Intel Xeon).", "PBEsol forces on displaced atoms in VASP, 13 runs (40 atoms): 1,102 to 2,909 s each on 32 vCPUs (AMD EPYC, Intel Xeon).", "r²SCAN+rVV10 relaxation in VASP (40 atoms): 2,311 s on 32 vCPUs (AMD EPYC).", "PBEsol permittivity and Born charges by perturbation theory in VASP, 2 runs (40 atoms): 1,426 to 1,521 s each on 32 vCPUs (AMD EPYC).", "r²SCAN+rVV10 forces on displaced atoms in VASP, 6 runs (40 atoms): 763 to 1,416 s each on 32 vCPUs (AMD EPYC, Intel Xeon).", "r²SCAN+rVV10 relaxation under constant forces in VASP, 3 runs (40 atoms): 507 to 1,846 s each on 32 vCPUs (AMD EPYC, Intel Xeon).", "PBEsol relaxation under constant forces in VASP, 2 runs (40 atoms): 545 to 837 s each on 32 vCPUs (AMD EPYC, Intel Xeon).", "LDA relaxation in VASP (40 atoms): 890 s on 32 vCPUs (AMD EPYC).", "LDA forces on displaced atoms in VASP, 3 runs (40 atoms): 440 to 1,073 s each on 32 vCPUs (AMD EPYC).", "LDA permittivity and Born charges by perturbation theory in VASP (40 atoms): 1,666 s on 32 vCPUs (Intel Xeon).", "LDA relaxation under constant forces in VASP (40 atoms): 541 s on 32 vCPUs (AMD EPYC).", "r²SCAN+rVV10 levels on a fine mesh in VASP (40 atoms): 794 s on 32 vCPUs (AMD EPYC).", "PBEsol levels on a fine mesh in VASP, 2 runs (40 atoms): 371 to 588 s each on 32 vCPUs (AMD EPYC, Intel Xeon).", "LDA levels on a fine mesh in VASP (40 atoms): 372 s on 32 vCPUs (Intel Xeon).", "HSE06 single point in VASP, 3 runs (20 to 40 atoms): 455 to 797 s each on 32 vCPUs (AMD EPYC, Intel Xeon).", "dielectric-dependent hybrid single point in VASP (40 atoms): 655 s on 32 vCPUs (AMD EPYC).", "PBEsol relaxation in VASP, 4 runs (20 atoms): 86 to 145 s each on 16 vCPUs (AMD EPYC, Intel Xeon).", "PBEsol forces on displaced atoms in VASP, 4 runs (20 atoms): 560 to 636 s each on 16 vCPUs (AMD EPYC).", "r²SCAN+rVV10 relaxation in VASP, 2 runs (20 atoms): 630 to 686 s each on 16 vCPUs (AMD EPYC).", "PBEsol permittivity and Born charges by perturbation theory in VASP, 2 runs (20 atoms): 764 to 872 s each on 16 vCPUs (AMD EPYC).", "r²SCAN+rVV10 forces on displaced atoms in VASP, 5 runs (20 atoms): 498 to 1,066 s each on 16 vCPUs (AMD EPYC, Intel Xeon).", "LDA relaxation in VASP, 2 runs (20 atoms): 141 to 154 s each on 16 vCPUs (AMD EPYC).", "LDA forces on displaced atoms in VASP, 3 runs (20 atoms): 151 to 623 s each on 16 vCPUs (AMD EPYC).", "PBEsol levels on a fine mesh in VASP, 2 runs (20 atoms): 107 to 126 s each on 16 vCPUs (AMD EPYC, Intel Xeon)."]}